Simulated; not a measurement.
{"material": "P-1 HfZrO₄(101) [baddeleyite (-101)] on Fm-3m SrF₂(110)", "family": "junctions of semiconductors and insulators", "design": {"substrate": "SrF2", "film": "HfZrO4", "fit": 1}, "method": "One abrupt interface between two stoichiometric slabs in vacuum, at 0 K, with the film strained to the substrate. Indices are on the axes of each space group's standard setting. Each crystal was relaxed beforehand in r²SCAN+rVV10 in VASP. The learned potential PET-MAD ranked its faces and endings, and with D3 chose the arrangement, and but for magnetic metals and some other magnets set the film's thinning and inner displacements and each slab's far face, which DFT holds as they are. r²SCAN+rVV10 in our DFT code (PAW, 480 eV, dipole correction) relaxed up to 6 Å on each side of the interface, and the same atoms of each slab alone, for up to three pairs of endings. The values are those of the pair with the highest work of separation less the cost of its two cuts, which is the potential's less what the bare slabs gain in DFT. Band edges are those of the unstrained bulk crystals in HSE06, plus any spin–orbit shift from r²SCAN in VASP, lined up by the atoms' potentials in each slab's middle, and followed to the interface along any field there.", "check_against_measurements": {"summary": "The valence offsets were compared with published measurements on 103 pairs, whatever face was measured, and the conduction offsets on 40, many of them derived from measured gaps. They were 0.91 and 0.93 eV off (root mean square). Half of the valence offsets were within 0.38 eV, but 19 missed by over 1 eV, and the worst by 3.9 eV. Sorted afterwards, those with a face that is said to be made neutral by a partly filled plane, or with a warning of a field, did no better than predicting no change, and those with a gap of over 6 eV were about 1.2 eV off. The work and the dipole are unchecked. About a fifth of the library was added after this comparison: most of its magnets, ordered alloys and semimetals, every crystal of over 24 atoms, and those with Pr, Nd or a noble gas.", "properties": {"valence offset": {"bar": "missed, with a mean error in a change of 0.92 eV, against a bar of 0.35 and 1.76 for predicting no change", "least_change_taken_as_resolved": "0.95 eV"}, "conduction offset": {"bar": "missed, with a mean error in a change of 0.70 eV, against a bar of 0.35 and 1.42 for predicting no change", "least_change_taken_as_resolved": "0.95 eV"}}}, "known_limit": "Our DFT code often warns that a k-mesh, which is shifted off Γ, lacks the crystal's symmetry. For 107 bulk crystals with that warning, the HSE06 gaps were within 0.1 eV of VASP's. Its effect on the slabs is untested.", "warnings": ["Under this face, HfZrO₄'s ordered cell has planes with unlike shares of Hf and Zr, where a random alloy's are alike. So its bare levels and the values belong to this ordering and ending, and needn't be the alloy's.", "HfZrO₄ is a small ordered cell, which stands for a crystal whose mixed atoms are usually disordered. Its gap and band edges may differ from a random one's by a few tenths of an eV.", "Nothing tests how far the two crystals would react in time, or whether this interface could be grown. Other faces, endings or oxygen contents can give very different values."], "caution": "Some of these results are doubtful; see the notes after them.", "substrate": {"formula": "SrF2", "space_group": "Fm-3m", "lattice_lengths_A": [5.774, 5.774, 5.774], "face": "(110)", "cells_in_the_ending": 1, "outer_planes_before_relaxing": "SrF₂, SrF₂ at 2.0 Å", "on_the_relaxed_bare_face": "each element's outermost atom lies at a depth of 0.0 Å for F and 0.1 Å for Sr", "hse06_gap_eV": 9.07, "r2scan_rvv10_gap_without_spin_orbit_coupling_eV": 7.5, "spin_orbit_coupling_included": true, "bare_ionisation_energy_eV": 8.58, "bare_electron_affinity_eV": -0.49}, "film": {"formula": "HfZrO4", "space_group": "P-1", "lattice_lengths_A": [5.118, 5.194, 5.295], "face": "(101)", "cells_in_the_ending": 1, "outer_planes_before_relaxing": "O, HfO at 0.7 Å, HfO at 1.1 Å, O₂ at 1.9 Å (the cut goes through a plane of O₂, and leaves it partly filled, with O)", "on_the_relaxed_bare_face": "each element's outermost atom lies at a depth of 0.0 Å for O, 0.8 Å for Hf and 2.5 Å for Zr", "note": "The lattice lengths are the unstrained crystal's, and the bare levels the strained film's.", "hse06_gap_eV": 5.37, "r2scan_rvv10_gap_without_spin_orbit_coupling_eV": 4.29, "spin_orbit_coupling_included": true, "bare_ionisation_energy_eV": 7.31, "bare_electron_affinity_eV": 1.95}, "fit": "2 cells of HfZrO₄(101) on 3 of SrF₂(110), with [10-1] along [1-1-2], in 70.7 Å² and 201 atoms; the film is strained by +5.0% and −3.7% in the plane and +0.0% along its normal", "values": {"valence_offset_eV": 3.11, "conduction_offset_eV": -0.59, "work_of_separation_J_per_m2": 1.27, "shortest_distance_across_A": 2.09, "interface_dipole_eV": 1.84, "alignment": "straddling (type I), with the lower conduction edge in HfZrO₄ and the higher valence edge in HfZrO₄"}, "standard_errors": {}, "definitions": {"valence_offset_eV": "The film's valence edge less the substrate's.", "conduction_offset_eV": "The film's conduction edge less the substrate's.", "work_of_separation_J_per_m2": "The energy to part the interface into two relaxed slabs, with the film still strained.", "shortest_distance_across_A": "The shortest distance between an atom of the substrate and one of the film.", "interface_dipole_eV": "How far joining raises the film's levels against the substrate's, from where a common vacuum level puts them."}, "search": ["the learned potential PET-MAD, with D3's dispersion, relaxed 32 placings of 2 pairs of endings, and has a work of separation of 1.31 J/m² for this one", "SrF₂ ends, before relaxing and in one cell of its face, in SrF₂, SrF₂ at 2.0 Å", "HfZrO₄ ends, before relaxing and in one cell of its face, in O, HfO at 0.7 Å, HfO at 1.1 Å, O₂ at 1.9 Å (the cut goes through a plane of O₂, and leaves it partly filled, with O)", "HfZrO₄'s indices are on its ordered cell's axes, and its (101) is the (-101) face of its parent baddeleyite"], "other_endings": ["in the same DFT with HfZrO₄ ending in O, ZrO at 0.7 Å, ZrO at 1.1 Å, O₂ at 1.9 Å (the cut goes through a plane of O₂, and leaves it partly filled, with O), which ranks 0.09 J/m² behind: valence offset +2.95 eV, conduction offset −0.75 eV, dipole +1.59 eV and work of separation 1.17 J/m², with a bare ionisation energy of 7.22 eV for HfZrO₄ and Zr–F nearest across (its joined cell's furthest atom, of F, moved 0.85 Å)"], "bonding": "shortest distance across 2.09 Å (Hf–F, the film's atom first); contacts within 1.17 times their covalent radii and 0.7 Å of both atoms' shortest: Hf–F 5.7 per nm² at 2.09–2.27 Å, O–Sr 7.1 per nm² at 2.34–2.56 Å", "structure": {"cell_A": [[4.083, 5.774, 0.0], [-8.165, 5.774, 0.0], [0.0, 0.0, 51.2]], "symbols": "Sr F F Sr F F Sr F F Sr F F Sr F F Sr F F Sr F F Sr F F Sr F F Sr F F Sr F F Sr F F Sr F F Sr F F Sr F F Sr F F Sr F F Sr F F Sr F F Sr F F Sr F F Sr F F Sr F F Sr F F Sr F F Sr F F Sr F F O Zr O O Zr O O Hf O O Hf O O Zr O O Zr O O Hf O O Hf O O Zr O O Zr O O Hf O O Hf O O Zr O O Zr O O Hf O O Hf O O Zr O O Zr O O Hf O O Hf O O Zr O O Zr O O Hf O O Hf O O Zr O O Zr O O Hf O O Hf O O Zr O O Zr O O Hf O O Hf O O Zr O O Zr O O Hf O O Hf O O Zr O O Zr O O Hf O O Hf O", "substrate_atoms": 81, "positions_from_the_learned_potential_A": [[-4.08, 5.77, 6.94], [-2.04, 7.13, 6.81], [-6.12, 4.42, 6.81], [-2.04, 8.66, 8.77], [-4.08, 10.1, 8.85], [-4.08, 7.22, 8.85], [-4.08, 5.77, 10.89], [-2.04, 7.22, 10.86], [-2.04, 10.1, 10.85], [-2.04, 8.66, 12.91], [-4.08, 10.1, 12.91], [-4.08, 7.22, 12.91], [-4.08, 5.77, 14.95], [-2.04, 7.22, 14.95], [-2.04, 10.1, 14.95], [-2.04, 8.66, 16.99], [-4.08, 10.1, 16.99], [-4.08, 7.22, 16.99], [-4.06, 5.75, 19.05], [-2.07, 7.23, 19.09], [-6.14, 4.35, 19.02], [-1.95, 8.7, 21.1], [-4.16, 9.89, 20.84], [-4.11, 7.26, 21.36], [-4.34, 6.38, 23.6], [-2.04, 7.28, 23.81], [-5.89, 4.84, 22.53], [-4.08, 11.55, 6.94], [-6.12, 7.13, 6.81], [2.04, 4.42, 6.81], [2.04, 2.89, 8.77], [0.0, 4.33, 8.85], [0.0, 1.45, 8.85], [4.08, 5.77, 10.89], [-6.12, 7.22, 10.86], [2.04, 4.33, 10.85], [2.04, 2.89, 12.91], [0.0, 4.33, 12.91], [-0.0, 1.44, 12.91], [-0.0, 0.0, 14.95], [-6.12, 7.22, 14.95], [2.04, 4.33, 14.95], [2.04, 2.89, 16.99], [-0.0, 4.33, 16.99], [0.0, 1.44, 16.99], [-4.1, 11.53, 18.94], [-6.07, 7.21, 19.04], [1.96, 4.31, 19.07], [1.98, 2.82, 21.02], [0.01, 4.26, 21.34], [0.08, 1.41, 20.91], [-4.08, 11.3, 22.71], [-6.77, 7.24, 23.66], [2.2, 4.3, 23.72], [-0.0, 5.77, 6.94], [2.04, 7.13, 6.81], [-2.04, 4.42, 6.81], [-2.04, 2.89, 8.77], [-4.08, 4.33, 8.85], [0.0, 7.22, 8.85], [-0.0, 5.77, 10.89], [-2.04, 1.45, 10.86], [-2.04, 4.33, 10.85], [-2.04, 2.89, 12.91], [-4.08, 4.33, 12.91], [0.0, 7.22, 12.91], [-0.0, 5.77, 14.95], [-2.04, 1.44, 14.95], [-2.04, 4.33, 14.95], [-2.04, 2.89, 16.99], [-4.08, 4.33, 16.99], [0.0, 7.22, 16.99], [-0.02, 5.79, 19.06], [2.01, 7.21, 19.08], [-1.94, 4.31, 19.04], [-2.07, 2.85, 21.14], [-3.99, 4.13, 20.78], [-0.11, 7.09, 21.21], [0.21, 5.77, 23.3], [2.21, 6.94, 22.77], [-2.77, 4.28, 23.47], [-4.25, 5.99, 44.39], [-5.72, 4.81, 43.52], [-1.99, 8.11, 43.5], [0.44, 7.08, 43.39], [0.16, 4.72, 43.22], [-1.92, 3.78, 42.82], [-4.59, 4.09, 42.13], [-0.86, 7.68, 41.87], [-3.14, 6.55, 41.63], [-0.75, 5.63, 41.41], [-2.76, 4.52, 41.18], [-3.2, 2.45, 40.79], [-1.96, 8.52, 40.3], [-3.72, 7.44, 39.74], [-4.1, 5.09, 39.54], [-1.7, 4.09, 39.43], [-2.07, 1.69, 39.29], [0.26, 6.32, 38.7], [-2.54, 6.72, 38.28], [-3.05, 4.66, 37.77], [-1.05, 9.29, 37.6], [-2.79, 2.59, 37.44], [-0.81, 7.22, 37.26], [-1.32, 5.17, 36.75], [-4.11, 5.56, 36.33], [-5.85, 4.39, 35.78], [-2.14, 7.83, 35.6], [0.25, 6.83, 35.47], [-0.11, 4.48, 35.29], [-1.85, 3.31, 34.73], [-4.65, 3.71, 34.32], [-1.08, 7.42, 33.81], [-3.17, 6.28, 33.63], [-0.82, 5.36, 33.47], [-2.92, 4.21, 33.29], [0.65, 7.93, 32.78], [-2.14, 8.33, 32.37], [-3.88, 7.15, 31.81], [-4.25, 4.82, 31.63], [-1.86, 3.82, 31.5], [1.85, 7.24, 31.32], [0.11, 6.07, 30.76], [-2.68, 6.47, 30.35], [-3.16, 4.41, 29.82], [-1.23, 9.02, 29.66], [-2.95, 2.33, 29.52], [-0.97, 6.95, 29.33], [-1.41, 4.89, 28.84], [-4.26, 5.22, 28.36], [-1.95, 9.9, 27.86], [-2.31, 7.61, 27.66], [0.03, 6.63, 27.5], [-0.22, 4.25, 27.25], [-2.09, 3.12, 26.92], [-0.96, 9.3, 26.19], [-1.3, 7.11, 25.85], [-3.35, 5.86, 25.81], [-0.9, 5.15, 25.52], [-3.16, 3.78, 25.45], [0.37, 7.68, 24.85], [-0.17, 3.1, 44.39], [-1.64, 1.92, 43.52], [2.09, 5.23, 43.5], [-3.64, 9.97, 43.39], [-3.93, 7.6, 43.22], [-6.0, 6.67, 42.82], [-0.51, 1.21, 42.13], [3.23, 4.8, 41.87], [0.94, 3.66, 41.63], [-4.83, 8.52, 41.41], [-6.84, 7.41, 41.18], [-7.28, 5.33, 40.79], [2.12, 5.64, 40.3], [0.36, 4.55, 39.74], [-0.02, 2.2, 39.54], [-5.79, 6.98, 39.43], [-6.15, 4.57, 39.29], [-3.82, 9.21, 38.7], [1.55, 3.83, 38.28], [1.04, 1.78, 37.77], [3.03, 6.41, 37.6], [-6.88, 5.48, 37.44], [-4.89, 10.11, 37.26], [-5.4, 8.06, 36.75], [-0.03, 2.68, 36.33], [-1.77, 1.5, 35.78], [1.95, 4.94, 35.6], [-3.83, 9.71, 35.47], [-4.2, 7.37, 35.29], [-5.94, 6.2, 34.73], [-0.57, 0.82, 34.32], [3.01, 4.54, 33.81], [0.91, 3.4, 33.63], [-4.91, 8.24, 33.47], [-7.01, 7.1, 33.29], [-3.43, 10.82, 32.78], [1.94, 5.44, 32.37], [0.2, 4.27, 31.81], [-0.17, 1.93, 31.63], [-5.95, 6.7, 31.5], [-2.23, 10.13, 31.32], [-3.97, 8.96, 30.76], [1.4, 3.58, 30.35], [0.92, 1.53, 29.8], [2.87, 6.17, 29.67], [-7.05, 5.22, 29.53], [-5.04, 9.86, 29.33], [-5.49, 7.81, 28.85], [-0.1, 2.28, 28.23], [2.11, 7.0, 27.87], [1.81, 4.76, 27.67], [-4.02, 9.53, 27.51], [-4.32, 7.06, 27.31], [-6.23, 6.04, 26.99], [2.99, 6.45, 26.13], [2.9, 4.17, 25.84], [0.88, 3.18, 25.82], [-4.92, 7.95, 25.56], [-7.35, 6.92, 25.68], [-3.63, 10.73, 24.94]], "relaxed_positions_A": [[-4.08, 5.77, 6.94], [-2.04, 7.13, 6.81], [-6.12, 4.42, 6.81], [-2.04, 8.66, 8.77], [-4.08, 10.1, 8.85], [-4.08, 7.22, 8.85], [-4.08, 5.77, 10.89], [-2.04, 7.22, 10.86], [-2.04, 10.1, 10.85], [-2.04, 8.66, 12.91], [-4.08, 10.1, 12.91], [-4.08, 7.22, 12.91], [-4.08, 5.77, 14.95], [-2.04, 7.22, 14.95], [-2.04, 10.1, 14.95], [-2.04, 8.66, 16.99], [-4.08, 10.1, 16.99], [-4.08, 7.22, 16.99], [-4.06, 5.76, 19.07], [-2.06, 7.24, 19.08], [-6.14, 4.35, 19.0], [-1.95, 8.69, 21.11], [-4.16, 9.89, 20.83], [-4.1, 7.25, 21.34], [-4.35, 6.38, 23.6], [-2.05, 7.28, 23.78], [-5.89, 4.89, 22.47], [-4.08, 11.55, 6.94], [-6.12, 7.13, 6.81], [2.04, 4.42, 6.81], [2.04, 2.89, 8.77], [0.0, 4.33, 8.85], [0.0, 1.45, 8.85], [4.08, 5.77, 10.89], [-6.12, 7.22, 10.86], [2.04, 4.33, 10.85], [2.04, 2.89, 12.91], [0.0, 4.33, 12.91], [0.0, 1.44, 12.91], [0.0, 0.0, 14.95], [-6.12, 7.22, 14.95], [2.04, 4.33, 14.95], [2.04, 2.89, 16.99], [0.0, 4.33, 16.99], [0.0, 1.44, 16.99], [-4.09, 11.53, 18.95], [-6.07, 7.22, 19.04], [1.96, 4.31, 19.07], [1.98, 2.82, 21.05], [0.01, 4.26, 21.31], [0.07, 1.43, 20.89], [-4.08, 11.31, 22.7], [-6.78, 7.26, 23.64], [2.21, 4.28, 23.67], [-0.0, 5.77, 6.94], [2.04, 7.13, 6.81], [-2.04, 4.42, 6.81], [-2.04, 2.89, 8.77], [-4.08, 4.33, 8.85], [0.0, 7.22, 8.85], [-0.0, 5.77, 10.89], [-2.04, 1.45, 10.86], [-2.04, 4.33, 10.85], [-2.04, 2.89, 12.91], [-4.08, 4.33, 12.91], [0.0, 7.22, 12.91], [0.0, 5.77, 14.95], [-2.04, 1.44, 14.95], [-2.04, 4.33, 14.95], [-2.04, 2.89, 16.99], [-4.08, 4.33, 16.99], [0.0, 7.22, 16.99], [-0.02, 5.79, 19.08], [2.01, 7.21, 19.06], [-1.94, 4.32, 19.03], [-2.07, 2.86, 21.14], [-4.0, 4.1, 20.75], [-0.11, 7.09, 21.21], [0.21, 5.76, 23.29], [2.2, 6.93, 22.75], [-2.76, 4.29, 23.44], [-4.25, 6.0, 44.37], [-5.72, 4.82, 43.49], [-1.99, 8.12, 43.47], [0.44, 7.09, 43.37], [0.16, 4.73, 43.19], [-1.92, 3.79, 42.79], [-4.59, 4.1, 42.1], [-0.86, 7.7, 41.84], [-3.14, 6.56, 41.6], [-0.75, 5.64, 41.39], [-2.76, 4.53, 41.15], [-3.2, 2.46, 40.76], [-1.96, 8.53, 40.27], [-3.72, 7.45, 39.71], [-4.1, 5.1, 39.52], [-1.7, 4.1, 39.4], [-2.07, 1.7, 39.26], [0.26, 6.33, 38.67], [-2.54, 6.73, 38.26], [-3.05, 4.67, 37.75], [-1.05, 9.3, 37.57], [-2.79, 2.6, 37.41], [-0.81, 7.23, 37.23], [-1.32, 5.18, 36.72], [-4.11, 5.57, 36.31], [-5.85, 4.4, 35.75], [-2.14, 7.84, 35.57], [0.25, 6.84, 35.44], [-0.11, 4.49, 35.26], [-1.86, 3.32, 34.7], [-4.65, 3.72, 34.29], [-1.08, 7.44, 33.78], [-3.17, 6.29, 33.6], [-0.82, 5.37, 33.45], [-2.92, 4.22, 33.27], [0.65, 7.94, 32.75], [-2.14, 8.34, 32.34], [-3.88, 7.17, 31.78], [-4.25, 4.83, 31.6], [-1.86, 3.83, 31.47], [1.85, 7.25, 31.29], [0.11, 6.08, 30.73], [-2.68, 6.48, 30.32], [-3.16, 4.42, 29.8], [-1.22, 9.02, 29.63], [-2.95, 2.35, 29.48], [-0.97, 6.95, 29.31], [-1.41, 4.89, 28.81], [-4.25, 5.22, 28.33], [-1.95, 9.9, 27.85], [-2.32, 7.62, 27.63], [0.04, 6.63, 27.47], [-0.22, 4.25, 27.22], [-2.08, 3.12, 26.89], [-0.95, 9.3, 26.17], [-1.29, 7.12, 25.83], [-3.35, 5.85, 25.78], [-0.91, 5.15, 25.5], [-3.15, 3.78, 25.43], [0.37, 7.68, 24.82], [-0.17, 3.11, 44.37], [-1.64, 1.93, 43.49], [2.09, 5.24, 43.47], [-3.64, 9.98, 43.37], [-3.93, 7.61, 43.19], [-6.0, 6.68, 42.79], [-0.51, 1.22, 42.1], [3.23, 4.81, 41.84], [0.94, 3.68, 41.6], [-4.83, 8.53, 41.39], [-6.84, 7.42, 41.15], [-7.28, 5.34, 40.76], [2.12, 5.65, 40.27], [0.36, 4.56, 39.71], [-0.02, 2.21, 39.52], [-5.79, 6.99, 39.4], [-6.16, 4.58, 39.26], [-3.82, 9.22, 38.67], [1.55, 3.84, 38.26], [1.04, 1.79, 37.75], [3.03, 6.42, 37.57], [-6.88, 5.49, 37.41], [-4.89, 10.12, 37.23], [-5.4, 8.07, 36.72], [-0.03, 2.69, 36.31], [-1.77, 1.52, 35.75], [1.95, 4.95, 35.57], [-3.83, 9.72, 35.44], [-4.2, 7.38, 35.26], [-5.94, 6.21, 34.7], [-0.57, 0.83, 34.29], [3.01, 4.55, 33.78], [0.91, 3.41, 33.6], [-4.91, 8.25, 33.45], [-7.01, 7.11, 33.27], [-3.44, 10.83, 32.75], [1.94, 5.45, 32.34], [0.2, 4.28, 31.78], [-0.17, 1.94, 31.6], [-5.95, 6.71, 31.47], [-2.23, 10.14, 31.29], [-3.97, 8.97, 30.73], [1.4, 3.59, 30.32], [0.92, 1.54, 29.78], [2.88, 6.17, 29.64], [-7.04, 5.23, 29.5], [-5.05, 9.86, 29.31], [-5.49, 7.81, 28.82], [-0.08, 2.27, 28.18], [2.11, 7.01, 27.85], [1.81, 4.77, 27.65], [-4.02, 9.53, 27.49], [-4.33, 7.05, 27.29], [-6.23, 6.04, 26.95], [2.98, 6.45, 26.1], [2.9, 4.18, 25.83], [0.88, 3.2, 25.78], [-4.93, 7.96, 25.54], [-7.36, 6.93, 25.67], [-3.63, 10.74, 24.92]], "largest_force_eV_per_A": 0.047}, "notes_on_the_results": {"warnings": ["HfZrO₄'s bare levels, and so the dipole, are those of its partly filled plane, and may be far from a real surface's. So may the line-up, where the crystals hardly bond."]}, "run_times": ["structure search with the learned potential PET-MAD and D3 (201 atoms): 698 s on 16 vCPUs (AMD EPYC).", "r²SCAN+rVV10 potentials and edges of a bulk crystal in our DFT code, 2 runs (3 to 12 atoms): 6 to 8 s each on 16 vCPUs (AMD EPYC, Intel Xeon).", "HSE06 band edges of a bulk crystal in our DFT code, 2 runs (3 to 12 atoms): 9 s each on 16 vCPUs (AMD EPYC, Intel Xeon).", "r²SCAN+rVV10 relaxation of a slab in our DFT code, 5 runs (81 to 201 atoms): 38 to 570 s each on 16 vCPUs (Intel Xeon).", "r²SCAN+rVV10 single point of a slab in our DFT code, 5 runs (81 to 201 atoms): 91 to 455 s each on 16 vCPUs (Intel Xeon)."]}